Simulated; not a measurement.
{"formula": "KSO3Cl", "space_group": "Pnma", "property": "orbital make-up of the electronic states", "method": {"name": "r²SCAN, with Löwdin's projections of the states", "program": "our DFT code", "known_error": "In our tests on 61 crystals, our DFT code and VASP agreed within 0.05 eV on a centre and 1 point on a share nine times in ten, but another choice of orbitals often changes a share by 10 to 60% of itself, and typically moves a centre by 0.1 eV, or by 0.3 for an early metal's d and 0.7 for a metal's p."}, "notes": ["Our DFT code projects the states on free atoms' orbitals, made orthogonal by Löwdin's method, and our own script averages over energy, so counts and shares are approximate.", "A shell's centre is the mean energy of the middle 80% of its filled states, over all its element's atoms, and its marks are the means around their 10% and 90% points. Its count includes its share of the bonds, so a formally empty shell has one too.", "What a shell has below the lowest energy that is counted, as in the 2s bands of N, O and F, is left out, so its count can be short.", "Energies are from the valence-band top, and states are counted down to −12 eV, or −17 for K 3p. A shell may have gaps between its marks, so its centre is a mean and needn't be a level. Weight in a distant band can pull a mark far out, and the centre too.", "The shares of the highest filled and the lowest empty state are means over any states that are degenerate with them. Those within 0.3 eV can differ, since a flatter band nearby can outweigh that state.", "The rest of the states lies in shells that aren't named, such as most elements' outer s, or in no orbital, as between the atoms. At the lowest empty state it is so large that the named shells are a poor description. Most metals' empty p shells aren't projected on, so their neighbours' counts and shares take in part of that weight.", "The remaining notes are on the crystal's structure and ground state.", "The gap in r²SCAN is typically 20 to 30% too narrow, by our tests."], "values": {"filled_shells": {"K 3p": {"electrons_per_atom": 6.0, "centre_eV": -10.8, "lower_mark_eV": -10.8, "upper_mark_eV": -10.8}, "S 3p": {"electrons_per_atom": 1.4, "centre_eV": -5.76, "lower_mark_eV": -6.8, "upper_mark_eV": -4.4}, "Cl 3p": {"electrons_per_atom": 5.3, "centre_eV": -1.42, "lower_mark_eV": -4.4, "upper_mark_eV": -0.5}, "O 2p": {"electrons_per_atom": 4.8, "centre_eV": -2.54, "lower_mark_eV": -6.0, "upper_mark_eV": -0.2}}, "shares_within_0.3_eV_of_the_valence_band_top_percent": {"O 2p": 93, "Cl 3p": 7, "the rest": 1}, "shares_within_0.3_eV_of_the_conduction_band_bottom_percent": {"Cl 3p": 24, "O 2p": 23, "S 3p": 17, "the rest": 36}, "shares_of_the_highest_filled_state_percent": {"O 2p": 82, "Cl 3p": 18, "the rest": 1}, "shares_of_the_lowest_empty_state_percent": {"Cl 3p": 22, "O 2p": 20, "S 3p": 13, "the rest": 45}}, "structure": {"cell": {"a": 8.935, "b": 6.131, "c": 7.896}, "sites": [["K", "4c", 0.1709, 0.25, 0.1212], ["S", "4c", 0.0361, 0.25, 0.699], ["Cl", "4c", 0.2238, 0.25, 0.5315], ["O", "4c", 0.4109, 0.25, 0.9151], ["O", "8d", 0.0593, 0.0514, 0.795]], "relaxed_in": "r²SCAN", "starting_structure": "a guess, made by putting other elements into another crystal's structure, and relaxing or resizing it with learned potentials"}, "ground_state": {"method": "r²SCAN", "program": "our DFT code", "energy_above_hull_meV_per_atom": 0, "magnetic_order": "none"}, "notes_on_the_results": {"notes": ["The highest energy at which K 3p holds most of the states is −10.75 eV, and the next band begins 2.00 eV above that."]}, "run_times": {"this_property": ["Our DFT code, r²SCAN single point with density of states (24 atoms, 48 k-points, 441-point k-mesh for the density of states): 44 s on 16 vCPUs (Intel Xeon)."]}}